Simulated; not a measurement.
{"formula": "Y2CuS4", "space_group": "P2_1/c", "property": "Bader charges", "method": {"name": "r²SCAN, with Bader's analysis of the density", "program": "our DFT code", "known_error": "In our tests on over 100 crystals, our DFT code's and VASP's mean charges of an element differed by 0.01 e in the median, and by about 0.3 e at most, in perchlorates, where our DFT code's match a calculation with all the electrons."}, "notes": ["Sites are numbered by element in the order of the structure's list, and are given only where an element's atoms differ by 0.05 e or more.", "A Bader charge is not an oxidation state: in a salt it's usually smaller, and in an alloy it also counts how the atoms share the space.", "Our own script averages the atoms' charges, and gives any maximum of the density on a bond between two like atoms of a non-metal or metalloid to those atoms.", "The remaining notes are on the crystal's structure and ground state.", "r²SCAN puts Cu's and Ag's filled d levels too high, so such a compound's gap is typically 0.6 to 1.1 eV too narrow, and can close."], "caution": "The crystal's structure or ground state is in some doubt; see the notes after the results.", "values": {"mean_charges_e": {"Y": 2.02, "Cu": 0.47, "S": -1.13}, "charges_of_unlike_sites_e": {"S1": -1.25, "S2": -1.28, "S3": -1.28, "S4": -0.7}, "mean_basin_volumes_Å3": {"Y": 14.6, "Cu": 12.7, "S": 24.2}}, "structure": {"cell": {"a": 7.491, "b": 7.119, "c": 10.806, "beta": 105.92}, "sites": [["Y", "4e", 0.043, 0.1312, 0.3271], ["Y", "4e", 0.4335, 0.1891, 0.133], ["Cu", "4e", 0.2104, 0.6636, 0.5021], ["S", "4e", 0.0623, 0.2025, 0.5933], ["S", "4e", 0.2578, 0.6122, 0.7147], ["S", "4e", 0.2921, 0.0654, 0.8819], ["S", "4e", 0.3775, 0.5381, 0.0244]], "relaxed_in": "r²SCAN", "starting_structure": "a guess, made by putting other elements into another crystal's structure, and relaxing or resizing it with learned potentials"}, "ground_state": {"method": "r²SCAN", "program": "our DFT code", "energy_above_hull_meV_per_atom": 60, "magnetic_order": "none"}, "notes_on_the_results": {"notes": ["The remaining notes are on the crystal's structure and ground state.", "The crystal's relaxation moved far from the starting structure."]}, "run_times": {"this_property": ["Our DFT code, r²SCAN single point with Bader charges (28 atoms, 72 k-points): 18 s on 16 vCPUs (AMD EPYC)."]}}